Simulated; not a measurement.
{"formula": "La6RuBr10", "space_group": "P-1", "property": "orbital make-up of the electronic states", "method": {"name": "r²SCAN+rVV10, with Löwdin's projections of the states", "program": "our DFT code", "known_error": "In our tests on 61 crystals, our DFT code and VASP agreed within 0.05 eV on a centre and 1 point on a share nine times in ten, but another choice of orbitals often changes a share by 10 to 60% of itself, and typically moves a centre by 0.1 eV, or by 0.3 for an early metal's d and 0.7 for a metal's p."}, "notes": ["Our DFT code projects the states on free atoms' orbitals, made orthogonal by Löwdin's method, and our own script averages over energy, so counts and shares are approximate.", "A shell's centre is the mean energy of the middle 80% of its filled states, over all its element's atoms, and its marks are the means around their 10% and 90% points. Its count includes its share of the bonds, so a formally empty shell has one too.", "Energies are from the valence-band top, and states are counted down to −12 eV, or −17 for La 5d and Br 4p. A shell may have gaps between its marks, so its centre is a mean and needn't be a level. Weight in a distant band can pull a mark far out, and the centre too.", "The shares of the highest filled and the lowest empty state are means over any states that are degenerate with them. Those within 0.3 eV can differ, since a flatter band nearby can outweigh that state.", "The rest of the states lies in shells that aren't named, such as most elements' outer s, or in no orbital, as between the atoms. Most metals' empty p shells aren't projected on, so their neighbours' counts and shares take in part of that weight.", "The d shell of La is wide enough to take in part of the neighbours' states, so its weight in the filled states can be too high.", "The f shell of La is empty in the free atom, so its count is mixed in from other states, and its weight in the filled states depends much on the projection.", "r²SCAN puts the empty f levels of La too low, so their share of the lowest empty states can be too high.", "These states are calculated without spin–orbit coupling, which would split Br 4p."], "caution": "The crystal's structure or ground state is in some doubt; see the notes after the results.", "values": {"filled_shells": {"La 5d": {"electrons_per_atom": 1.8, "centre_eV": -3.11, "lower_mark_eV": -6.8, "upper_mark_eV": -0.2}, "La 4f": {"electrons_per_atom": 0.2, "centre_eV": -2.86, "lower_mark_eV": -5.3, "upper_mark_eV": -0.2}, "Ru 4d": {"electrons_per_atom": 7.1, "centre_eV": -2.16, "lower_mark_eV": -2.6, "upper_mark_eV": -1.7}, "Br 4p": {"electrons_per_atom": 5.3, "centre_eV": -5.07, "lower_mark_eV": -6.1, "upper_mark_eV": -4.0}}, "shares_within_0.3_eV_of_the_valence_band_top_percent": {"La 5d": 76, "La 4f": 5, "Br 4p": 4, "the rest": 15}, "shares_within_0.3_eV_of_the_conduction_band_bottom_percent": {"La 5d": 69, "La 4f": 12, "Br 4p": 6, "the rest": 13}, "shares_of_the_highest_filled_state_percent": {"La 5d": 75, "La 4f": 6, "Br 4p": 5, "the rest": 14}, "shares_of_the_lowest_empty_state_percent": {"La 5d": 72, "La 4f": 12, "Br 4p": 4, "the rest": 12}}, "structure": {"cell": {"a": 7.866, "b": 9.136, "c": 9.917, "alpha": 118.95, "beta": 106.77, "gamma": 98.75}, "sites": [["La", "2i", 0.0009, 0.8427, 0.6513], ["La", "2i", 0.1166, 0.7672, 0.0383], ["La", "2i", 0.3989, 0.2534, 0.1766], ["Ru", "1a", 0, 0, 0], ["Br", "2i", 0.1306, 0.8767, 0.3849], ["Br", "2i", 0.1556, 0.5747, 0.7032], ["Br", "2i", 0.2694, 0.4648, 0.0431], ["Br", "2i", 0.4312, 0.3146, 0.5129], ["Br", "2i", 0.4473, 0.0483, 0.8307]], "relaxed_in": "r²SCAN+rVV10", "starting_structure": "a guess, made by putting other elements into another crystal's structure, and relaxing or resizing it with learned potentials"}, "ground_state": {"method": "r²SCAN+rVV10", "program": "our DFT code", "energy_above_hull_meV_per_atom": 5, "magnetic_order": "none"}, "notes_on_the_results": {"notes": ["The remaining notes are on the crystal's structure and ground state.", "The crystal's relaxation moved far from the starting structure.", "In r²SCAN+rVV10, a gap as narrow as this crystal's is often half the real one, or less."]}, "run_times": {"this_property": ["Our DFT code, r²SCAN+rVV10 single point with density of states (17 atoms, 80 k-points, 392-point k-mesh for the density of states): 4.0 min on 16 vCPUs (Intel Xeon)."]}}